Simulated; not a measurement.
{"material": "I4₁/a SrMoO₄(001) on Fm-3m LaN(100)", "family": "junctions of semiconductors and insulators", "design": {"substrate": "LaN", "film": "SrMoO4", "fit": 1}, "method": "One abrupt interface between two stoichiometric slabs in vacuum, at 0 K, with the film strained to the substrate. Indices are on the axes of each space group's standard setting. Each crystal was relaxed beforehand in r²SCAN+rVV10 in VASP. The learned potential PET-MAD ranked its faces and endings, and with D3 chose the arrangement, and but for magnetic metals and some other magnets set the film's thinning and inner displacements and each slab's far face, which DFT holds as they are. r²SCAN+rVV10 in our DFT code (PAW, 480 eV, dipole correction) relaxed up to 6 Å on each side of the interface, and the same atoms of each slab alone, for up to three pairs of endings. The values are those of the pair with the highest work of separation less the cost of its two cuts, which is the potential's less what the bare slabs gain in DFT. Band edges are those of the unstrained bulk crystals in HSE06, plus any spin–orbit shift from r²SCAN in VASP, lined up by the atoms' potentials in each slab's middle, and followed to the interface along any field there.", "check_against_measurements": {"summary": "The valence offsets were compared with published measurements on 103 pairs, whatever face was measured, and the conduction offsets on 40, many of them derived from measured gaps. They were 0.91 and 0.93 eV off (root mean square). Half of the valence offsets were within 0.38 eV, but 19 missed by over 1 eV, and the worst by 3.9 eV. Sorted afterwards, those with a face that is said to be made neutral by a partly filled plane, or with a warning of a field, did no better than predicting no change, and those with a gap of over 6 eV were about 1.2 eV off. The work and the dipole are unchecked. About a fifth of the library was added after this comparison: most of its magnets, ordered alloys and semimetals, every crystal of over 24 atoms, and those with Pr, Nd or a noble gas.", "properties": {"valence offset": {"bar": "missed, with a mean error in a change of 0.92 eV, against a bar of 0.35 and 1.76 for predicting no change", "least_change_taken_as_resolved": "0.95 eV"}, "conduction offset": {"bar": "missed, with a mean error in a change of 0.70 eV, against a bar of 0.35 and 1.42 for predicting no change", "least_change_taken_as_resolved": "0.95 eV"}}}, "known_limit": "Our DFT code often warns that a k-mesh, which is shifted off Γ, lacks the crystal's symmetry. For 107 bulk crystals with that warning, the HSE06 gaps were within 0.1 eV of VASP's. Its effect on the slabs is untested.", "warnings": ["Nothing tests how far the two crystals would react in time, or whether this interface could be grown. Other faces, endings or oxygen contents can give very different values."], "substrate": {"formula": "LaN", "space_group": "Fm-3m", "lattice_lengths_A": [5.29, 5.29, 5.29], "face": "(100)", "cells_in_the_ending": 1, "outer_planes_before_relaxing": "LaN, LaN at 2.6 Å", "on_the_relaxed_bare_face": "each element's outermost atom lies at a depth of 0.0 Å for La and 0.2 Å for N", "hse06_gap_eV": 0.64, "r2scan_rvv10_gap_without_spin_orbit_coupling_eV": 0.13, "spin_orbit_coupling_included": true, "bare_ionisation_energy_eV": 3.44, "bare_electron_affinity_eV": 2.8}, "film": {"formula": "SrMoO4", "space_group": "I4_1/a", "lattice_lengths_A": [5.392, 5.392, 11.893], "face": "(001)", "cells_in_the_ending": 1, "outer_planes_before_relaxing": "O₂, SrMo at 1.0 Å, O₂ at 2.0 Å, O₂ at 3.0 Å", "on_the_relaxed_bare_face": "each element's outermost atom lies at a depth of 0.0 Å for O, 1.0 Å for Sr and 1.0 Å for Mo", "note": "The lattice lengths are the unstrained crystal's, and the bare levels the strained film's.", "hse06_gap_eV": 5.18, "r2scan_rvv10_gap_without_spin_orbit_coupling_eV": 4.1, "spin_orbit_coupling_included": true, "bare_ionisation_energy_eV": 8.24, "bare_electron_affinity_eV": 3.05}, "fit": "1 cell of SrMoO₄(001) on 2 of LaN(100), with [010] along [001], in 28.0 Å² and 78 atoms; the film is strained by −1.9% and −1.9% in the plane and +1.6% along its normal", "values": {"valence_offset_eV": -4.27, "conduction_offset_eV": 0.27, "work_of_separation_J_per_m2": 0.79, "shortest_distance_across_A": 2.56, "interface_dipole_eV": 0.53, "alignment": "straddling (type I), with the lower conduction edge in LaN and the higher valence edge in LaN"}, "standard_errors": {}, "definitions": {"valence_offset_eV": "The film's valence edge less the substrate's.", "conduction_offset_eV": "The film's conduction edge less the substrate's.", "work_of_separation_J_per_m2": "The energy to part the interface into two relaxed slabs, with the film still strained.", "shortest_distance_across_A": "The shortest distance between an atom of the substrate and one of the film.", "interface_dipole_eV": "How far joining raises the film's levels against the substrate's, from where a common vacuum level puts them."}, "search": ["the learned potential PET-MAD, with D3's dispersion, relaxed 32 placings, and has a work of separation of 1.08 J/m² for this one", "LaN ends, before relaxing and in one cell of its face, in LaN, LaN at 2.6 Å", "SrMoO₄ ends, before relaxing and in one cell of its face, in O₂, SrMo at 1.0 Å, O₂ at 2.0 Å, O₂ at 3.0 Å"], "other_endings": [], "bonding": "shortest distance across 2.56 Å (O–La, the film's atom first); contacts within 1.17 times their covalent radii and 0.7 Å of both atoms' shortest: O–La 7.1 per nm² at 2.56–2.66 Å", "structure": {"cell_A": [[3.741, 3.741, 0.0], [-3.741, 3.741, 0.0], [0.0, 0.0, 57.6]], "symbols": "La N La N La N La N La N La N La N La N La N La N La N La N La N La N La N La N La N La N O O Sr Mo O O O O Sr Mo O O O O Sr Mo O O O O Sr Mo O O O O Sr Mo O O O O Sr Mo O O O O Sr Mo O O", "substrate_atoms": 36, "positions_from_the_learned_potential_A": [[0.0, 0.0, 7.22], [-1.88, 5.6, 7.31], [-1.87, 5.61, 9.75], [3.74, 3.74, 9.67], [-3.74, 3.74, 12.34], [-1.87, 5.61, 12.34], [1.87, 1.87, 14.99], [0.0, 0.0, 14.99], [0.0, 0.0, 17.63], [1.87, 1.87, 17.63], [-1.87, 5.61, 20.28], [-3.74, 3.74, 20.28], [0.0, 0.0, 22.92], [-1.87, 5.61, 22.92], [-1.86, 5.59, 25.5], [-3.72, 3.76, 25.52], [-0.01, 7.43, 28.06], [1.92, 2.14, 27.86], [0.0, 3.74, 7.22], [1.86, 5.6, 7.31], [-1.87, 1.87, 9.75], [-0.0, 3.74, 9.67], [0.0, 3.74, 12.34], [1.87, 5.61, 12.34], [-1.87, 1.87, 14.99], [0.0, 3.74, 14.99], [0.0, 3.74, 17.63], [-1.87, 1.87, 17.63], [-1.87, 1.87, 20.28], [0.0, 3.74, 20.28], [0.0, 3.74, 22.92], [-1.87, 1.87, 22.92], [1.87, 5.59, 25.53], [-0.02, 3.74, 25.51], [0.03, 3.67, 28.09], [1.8, 5.66, 28.03], [1.47, 3.67, 50.38], [-1.72, 2.76, 50.38], [-1.99, 5.08, 49.4], [1.75, 5.08, 49.38], [0.26, 5.41, 48.44], [-0.5, 1.01, 48.45], [1.32, 2.86, 47.39], [-1.56, 3.56, 47.39], [-0.12, 6.95, 46.42], [-0.12, 3.21, 46.42], [0.24, 4.64, 45.43], [-0.48, 1.79, 45.43], [-2.33, 3.65, 44.38], [2.09, 2.77, 44.38], [1.75, 5.08, 43.39], [-1.99, 5.08, 43.39], [0.32, 1.69, 42.4], [-0.56, 4.74, 42.4], [-2.43, 2.87, 41.36], [2.19, 3.55, 41.36], [-0.12, 3.21, 40.37], [-0.12, 6.95, 40.36], [0.22, 0.9, 39.37], [-0.46, 5.52, 39.37], [1.41, 3.65, 38.34], [-1.65, 2.77, 38.34], [-1.99, 5.08, 37.35], [1.75, 5.08, 37.35], [0.32, 5.43, 36.36], [-0.56, 1.0, 36.35], [1.31, 2.84, 35.24], [-1.53, 3.56, 35.26], [-0.12, 6.97, 34.39], [-0.11, 3.23, 34.27], [0.28, 4.69, 33.31], [-0.36, 1.79, 33.23], [-2.24, 3.63, 32.48], [2.2, 2.83, 32.04], [1.8, 5.16, 31.3], [-1.93, 4.97, 31.37], [0.37, 1.26, 30.34], [-0.5, 4.4, 30.47]], "relaxed_positions_A": [[0.0, 0.0, 7.22], [-1.88, 5.6, 7.31], [-1.87, 5.61, 9.75], [3.74, 3.74, 9.67], [-3.74, 3.74, 12.34], [-1.87, 5.61, 12.34], [1.87, 1.87, 14.99], [0.0, 0.0, 14.99], [0.0, 0.0, 17.63], [1.87, 1.87, 17.63], [-1.87, 5.61, 20.28], [-3.74, 3.74, 20.28], [0.0, 0.0, 22.92], [-1.87, 5.61, 22.92], [-1.86, 5.57, 25.56], [-3.7, 3.76, 25.61], [0.0, 7.41, 28.14], [1.91, 2.16, 27.93], [0.0, 3.74, 7.22], [1.86, 5.6, 7.31], [-1.87, 1.87, 9.75], [-0.0, 3.74, 9.67], [0.0, 3.74, 12.34], [1.87, 5.61, 12.34], [-1.87, 1.87, 14.99], [0.0, 3.74, 14.99], [0.0, 3.74, 17.63], [-1.87, 1.87, 17.63], [-1.87, 1.87, 20.28], [0.0, 3.74, 20.28], [0.0, 3.74, 22.92], [-1.87, 1.87, 22.92], [1.88, 5.56, 25.59], [-0.04, 3.73, 25.6], [0.03, 3.65, 28.15], [1.79, 5.65, 28.13], [1.44, 3.69, 50.38], [-1.75, 2.78, 50.38], [-2.03, 5.11, 49.4], [1.71, 5.11, 49.38], [0.23, 5.44, 48.44], [-0.54, 1.03, 48.44], [1.28, 2.89, 47.39], [-1.59, 3.58, 47.39], [-0.16, 6.98, 46.41], [-0.16, 3.24, 46.41], [0.2, 4.66, 45.43], [-0.51, 1.81, 45.42], [-2.36, 3.67, 44.38], [2.06, 2.79, 44.38], [1.72, 5.11, 43.38], [-2.03, 5.1, 43.39], [0.29, 1.71, 42.39], [-0.6, 4.77, 42.39], [-2.47, 2.89, 41.36], [2.16, 3.58, 41.35], [-0.16, 3.24, 40.37], [-0.16, 6.98, 40.36], [0.19, 0.92, 39.37], [-0.49, 5.54, 39.37], [1.38, 3.67, 38.34], [-1.68, 2.79, 38.34], [-2.03, 5.11, 37.34], [1.72, 5.1, 37.35], [0.29, 5.45, 36.35], [-0.6, 1.03, 36.35], [1.27, 2.87, 35.3], [-1.56, 3.58, 35.32], [-0.16, 7.0, 34.34], [-0.14, 3.26, 34.3], [0.3, 4.71, 33.37], [-0.38, 1.83, 33.28], [-2.21, 3.67, 32.56], [2.2, 2.87, 32.1], [1.8, 5.21, 31.27], [-1.92, 5.01, 31.42], [0.37, 1.26, 30.42], [-0.49, 4.42, 30.54]], "largest_force_eV_per_A": 0.02}, "run_times": ["structure search with the learned potential PET-MAD and D3 (78 atoms): 203 s on 16 vCPUs (AMD EPYC).", "r²SCAN+rVV10 potentials and edges of a bulk crystal in our DFT code, 2 runs (2 to 12 atoms): 3 to 10 s each on 16 vCPUs (AMD EPYC, Intel Xeon).", "HSE06 band edges of a bulk crystal in our DFT code, 2 runs (2 to 12 atoms): 4 to 11 s each on 16 vCPUs (AMD EPYC).", "r²SCAN+rVV10 relaxation of a slab in our DFT code, 3 runs (36 to 78 atoms): 88 to 388 s each on 16 vCPUs (Intel Xeon).", "r²SCAN+rVV10 single point of a slab in our DFT code, 3 runs (36 to 78 atoms): 25 to 121 s each on 16 vCPUs (Intel Xeon)."]}